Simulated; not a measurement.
{"material": "Pm-3m Rb₃AuO(110) on Cc Ga₂Se₃(010)", "family": "junctions of semiconductors and insulators", "design": {"substrate": "Ga2Se3", "film": "Rb3AuO", "fit": 1}, "method": "One abrupt interface between two stoichiometric slabs in vacuum, at 0 K, with the film strained to the substrate. Indices are on the axes of each space group's standard setting. Each crystal was relaxed beforehand in r²SCAN+rVV10 in VASP. The learned potential PET-MAD ranked its faces and endings, and with D3 chose the arrangement, and but for magnetic metals and some other magnets set the film's thinning and inner displacements and each slab's far face, which DFT holds as they are. r²SCAN+rVV10 in our DFT code (PAW, 480 eV, dipole correction) relaxed up to 6 Å on each side of the interface, and the same atoms of each slab alone, for up to three pairs of endings. The values are those of the pair with the highest work of separation less the cost of its two cuts, which is the potential's less what the bare slabs gain in DFT. Band edges are those of the unstrained bulk crystals in HSE06, plus any spin–orbit shift from r²SCAN in VASP, lined up by the atoms' potentials in each slab's middle, and followed to the interface along any field there.", "check_against_measurements": {"summary": "The valence offsets were compared with published measurements on 103 pairs, whatever face was measured, and the conduction offsets on 40, many of them derived from measured gaps. They were 0.91 and 0.93 eV off (root mean square). Half of the valence offsets were within 0.38 eV, but 19 missed by over 1 eV, and the worst by 3.9 eV. Sorted afterwards, those with a face that is said to be made neutral by a partly filled plane, or with a warning of a field, did no better than predicting no change, and those with a gap of over 6 eV were about 1.2 eV off. The work and the dipole are unchecked. About a fifth of the library was added after this comparison: most of its magnets, ordered alloys and semimetals, every crystal of over 24 atoms, and those with Pr, Nd or a noble gas.", "properties": {"valence offset": {"bar": "missed, with a mean error in a change of 0.92 eV, against a bar of 0.35 and 1.76 for predicting no change", "least_change_taken_as_resolved": "0.95 eV"}, "conduction offset": {"bar": "missed, with a mean error in a change of 0.70 eV, against a bar of 0.35 and 1.42 for predicting no change", "least_change_taken_as_resolved": "0.95 eV"}}}, "known_limit": "Our DFT code often warns that a k-mesh, which is shifted off Γ, lacks the crystal's symmetry. For 107 bulk crystals with that warning, the HSE06 gaps were within 0.1 eV of VASP's. Its effect on the slabs is untested.", "warnings": ["Nothing tests how far the two crystals would react in time, or whether this interface could be grown. Other faces, endings or oxygen contents can give very different values."], "caution": "Some of these results are doubtful; see the notes after them.", "substrate": {"formula": "Ga2Se3", "space_group": "Cc", "lattice_lengths_A": [6.68, 11.665, 6.658], "face": "(010)", "cells_in_the_ending": 1, "outer_planes_before_relaxing": "GaSe₂, Ga₂Se₂ at 2.0 Å", "on_the_relaxed_bare_face": "each element's outermost atom lies at a depth of 0.0 Å for Se and 0.6 Å for Ga", "hse06_gap_eV": 2.06, "r2scan_rvv10_gap_without_spin_orbit_coupling_eV": 1.6, "spin_orbit_coupling_included": true, "bare_ionisation_energy_eV": 5.8, "bare_electron_affinity_eV": 3.75}, "film": {"formula": "Rb3AuO", "space_group": "Pm-3m", "lattice_lengths_A": [5.462, 5.462, 5.462], "face": "(110)", "cells_in_the_ending": 1, "outer_planes_before_relaxing": "Rb, RbAuO at 1.9 Å (the cut goes through a plane of Rb₂, and leaves it partly filled, with Rb)", "on_the_relaxed_bare_face": "each element's outermost atom lies at a depth of 0.0 Å for Rb, 1.4 Å for O and 1.7 Å for Au", "note": "The lattice lengths are the unstrained crystal's, and the bare levels the strained film's.", "hse06_gap_eV": 0.97, "r2scan_rvv10_gap_without_spin_orbit_coupling_eV": 0.21, "spin_orbit_coupling_included": true, "bare_ionisation_energy_eV": 1.94, "bare_electron_affinity_eV": 0.97}, "fit": "2 cells of Rb₃AuO(110) on 2 of Ga₂Se₃(010), with [1-10] along [101], in 84.2 Å² and 140 atoms; the film is strained by +0.7% and −0.8% in the plane and −0.1% along its normal", "values": {"valence_offset_eV": 1.41, "conduction_offset_eV": 0.33, "work_of_separation_J_per_m2": 1.03, "shortest_distance_across_A": 1.75, "interface_dipole_eV": -2.45, "alignment": "staggered (type II), with the lower conduction edge in Ga₂Se₃ and the higher valence edge in Rb₃AuO"}, "standard_errors": {"valence_offset_eV": 0.2, "conduction_offset_eV": 0.2, "interface_dipole_eV": 0.2}, "definitions": {"valence_offset_eV": "The film's valence edge less the substrate's.", "conduction_offset_eV": "The film's conduction edge less the substrate's.", "work_of_separation_J_per_m2": "The energy to part the interface into two relaxed slabs, with the film still strained.", "shortest_distance_across_A": "The shortest distance between an atom of the substrate and one of the film.", "interface_dipole_eV": "How far joining raises the film's levels against the substrate's, from where a common vacuum level puts them.", "standard_errors": "Rough allowances for tied endings, a field in a slab, charge in r²SCAN's bands or a semimetal's gap on the k-mesh. They aren't statistical, and leave out the method's own error."}, "search": ["the learned potential PET-MAD, with D3's dispersion, relaxed 32 placings, and has a work of separation of 1.05 J/m² for this one", "Ga₂Se₃ ends, before relaxing and in one cell of its face, in GaSe₂, Ga₂Se₂ at 2.0 Å", "Rb₃AuO ends, before relaxing and in one cell of its face, in Rb, RbAuO at 1.9 Å (the cut goes through a plane of Rb₂, and leaves it partly filled, with Rb)"], "other_endings": [], "bonding": "shortest distance across 1.75 Å (O–Ga, the film's atom first); contacts within 1.17 times their covalent radii and 0.7 Å of both atoms' shortest: O–Ga 1.2 per nm² at 1.75 Å, Rb–Se 13.1 per nm² at 3.33–3.84 Å, Rb–Ga 1.2 per nm² at 3.74 Å", "structure": {"cell_A": [[4.516, 6.327, 0.0], [-8.8, 6.327, 0.0], [0.0, 0.0, 60.48]], "symbols": "Se Se Ga Se Ga Ga Se Ga Se Se Se Se Ga Se Ga Ga Se Ga Se Se Se Se Ga Se Ga Ga Se Ga Se Se Se Se Ga Se Ga Ga Se Ga Se Se Se Se Ga Se Ga Ga Se Ga Se Se Se Se Ga Se Ga Ga Se Ga Se Se Se Se Ga Se Ga Ga Se Ga Se Se Se Se Ga Se Ga Ga Se Ga Se Se Rb Rb Au O Rb Rb Rb Au O Rb Rb Rb Au O Rb Rb Rb Au O Rb Rb Rb Au O Rb Rb Rb Au O Rb Rb Rb Au O Rb Rb Rb Au O Rb Rb Rb Au O Rb Rb Rb Au O Rb Rb Rb Au O Rb Rb Rb Au O Rb", "substrate_atoms": 80, "positions_from_the_learned_potential_A": [[2.2, 5.34, 7.45], [0.12, 2.29, 7.6], [-2.51, 6.4, 8.06], [-5.51, 8.56, 9.44], [-3.2, 9.31, 9.54], [1.28, 6.08, 9.52], [-1.08, 5.41, 9.73], [-6.53, 9.49, 11.46], [2.35, 5.49, 11.54], [0.04, 2.11, 11.55], [-5.43, 8.44, 13.4], [-0.95, 5.5, 13.42], [-3.22, 9.49, 13.46], [2.21, 5.43, 15.28], [-4.25, 12.46, 15.35], [-6.5, 9.3, 15.43], [-0.05, 2.26, 15.5], [-5.48, 6.33, 17.32], [-5.35, 8.66, 17.36], [-1.03, 5.27, 17.38], [2.29, 5.27, 19.23], [0.12, 2.33, 19.25], [-2.15, 6.33, 19.29], [-5.52, 8.59, 21.11], [-3.18, 9.3, 21.19], [1.22, 6.13, 21.26], [-1.12, 5.43, 21.33], [2.25, 3.17, 23.15], [2.38, 5.5, 23.2], [0.04, 2.11, 23.22], [-5.38, 8.51, 25.03], [-1.02, 5.44, 25.04], [-3.1, 9.46, 25.22], [1.93, 5.38, 27.13], [4.21, 6.03, 27.25], [-6.65, 9.32, 26.93], [-0.17, 2.2, 27.07], [-6.22, 6.02, 27.72], [-5.55, 8.16, 28.63], [-1.26, 5.28, 29.22], [-4.46, 5.34, 7.45], [-2.03, 8.62, 7.6], [4.15, 6.4, 8.06], [1.15, 8.56, 9.44], [-1.06, 2.98, 9.54], [-5.38, 6.08, 9.52], [-3.23, 11.74, 9.73], [-4.39, 3.16, 11.46], [-4.31, 5.49, 11.54], [-2.1, 8.44, 11.55], [1.22, 8.44, 13.4], [-7.61, 5.5, 13.42], [-1.08, 3.17, 13.46], [-4.45, 5.43, 15.28], [-2.1, 6.13, 15.35], [0.15, 9.3, 15.43], [-2.19, 8.59, 15.5], [1.18, 6.33, 17.32], [-3.21, 2.33, 17.36], [-3.18, 11.6, 17.38], [-4.36, 5.27, 19.23], [-2.02, 8.66, 19.25], [4.51, 6.33, 19.29], [1.14, 8.59, 21.11], [-1.03, 2.97, 21.19], [-5.43, 6.13, 21.26], [-3.26, 11.75, 21.33], [0.11, 9.49, 23.15], [-4.28, 5.5, 23.2], [-2.11, 8.44, 23.22], [1.21, 8.28, 25.02], [-7.54, 5.55, 25.46], [-1.18, 3.13, 25.06], [-4.24, 5.03, 26.87], [-1.97, 5.98, 27.11], [0.24, 8.96, 27.18], [-2.16, 8.45, 27.25], [1.07, 5.93, 29.5], [1.25, 8.35, 29.23], [-3.41, 11.63, 29.19], [-2.07, 9.51, 53.03], [-7.25, 6.9, 51.64], [-5.09, 9.92, 51.27], [-5.4, 4.83, 51.56], [-4.07, 6.69, 49.84], [-1.79, 9.9, 49.35], [-5.27, 9.68, 47.69], [-7.52, 6.52, 47.69], [-3.07, 8.1, 47.69], [-1.94, 9.68, 45.76], [-4.19, 6.52, 45.76], [-7.52, 6.52, 43.83], [-5.27, 9.68, 43.83], [-5.32, 4.94, 43.83], [-4.19, 6.52, 41.9], [-1.94, 9.68, 41.9], [-5.27, 9.68, 39.97], [-7.52, 6.52, 39.97], [-3.07, 8.1, 39.97], [-1.94, 9.68, 38.04], [-4.19, 6.52, 38.04], [-7.52, 6.52, 36.11], [-5.27, 9.68, 36.11], [-5.32, 4.94, 36.11], [-4.08, 6.74, 34.44], [-1.88, 9.93, 33.94], [-4.98, 9.85, 31.61], [-7.31, 6.84, 32.75], [-3.16, 8.02, 32.37], [-4.17, 6.04, 30.83], [2.33, 6.34, 53.03], [-2.85, 3.74, 51.64], [-0.69, 6.76, 51.27], [-1.0, 1.67, 51.56], [0.33, 3.53, 49.84], [2.61, 6.73, 49.35], [-0.87, 6.52, 47.69], [-3.12, 3.36, 47.69], [1.33, 4.94, 47.69], [2.46, 6.52, 45.76], [0.21, 3.36, 45.76], [-3.12, 3.36, 43.83], [-0.87, 6.52, 43.83], [-0.92, 1.78, 43.83], [0.21, 3.36, 41.9], [2.46, 6.52, 41.9], [-0.87, 6.52, 39.97], [-3.12, 3.36, 39.97], [1.33, 4.94, 39.97], [2.46, 6.52, 38.04], [0.21, 3.36, 38.04], [-3.12, 3.36, 36.11], [-0.87, 6.52, 36.11], [-0.92, 1.78, 36.11], [0.26, 3.43, 34.33], [2.64, 6.67, 33.92], [-0.73, 7.19, 32.0], [-2.79, 3.51, 32.74], [1.58, 5.24, 31.04], [0.01, 2.46, 30.41]], "relaxed_positions_A": [[2.2, 5.34, 7.45], [0.12, 2.29, 7.6], [-2.51, 6.4, 8.06], [-5.51, 8.56, 9.44], [-3.2, 9.31, 9.54], [1.28, 6.08, 9.52], [-1.08, 5.41, 9.73], [-6.53, 9.49, 11.46], [2.35, 5.49, 11.54], [0.04, 2.11, 11.55], [-5.43, 8.44, 13.4], [-0.95, 5.5, 13.42], [-3.22, 9.49, 13.46], [2.21, 5.43, 15.28], [-4.25, 12.46, 15.35], [-6.5, 9.3, 15.43], [-0.05, 2.26, 15.5], [-5.48, 6.33, 17.32], [-5.35, 8.66, 17.36], [-1.03, 5.27, 17.38], [2.29, 5.27, 19.23], [0.12, 2.33, 19.25], [-2.15, 6.33, 19.29], [-5.52, 8.59, 21.11], [-3.18, 9.3, 21.19], [1.22, 6.13, 21.26], [-1.12, 5.43, 21.33], [2.25, 3.17, 23.15], [2.38, 5.5, 23.2], [0.04, 2.11, 23.22], [-5.38, 8.51, 25.03], [-1.02, 5.45, 25.03], [-3.1, 9.48, 25.23], [1.92, 5.38, 27.11], [4.2, 6.03, 27.23], [-6.66, 9.32, 26.95], [-0.17, 2.21, 27.08], [-6.21, 6.03, 27.74], [-5.53, 8.17, 28.63], [-1.27, 5.28, 29.21], [-4.46, 5.34, 7.45], [-2.03, 8.62, 7.6], [4.15, 6.4, 8.06], [1.15, 8.56, 9.44], [-1.06, 2.98, 9.54], [-5.38, 6.08, 9.52], [-3.23, 11.74, 9.73], [-4.39, 3.16, 11.46], [-4.31, 5.49, 11.54], [-2.1, 8.44, 11.55], [1.22, 8.44, 13.4], [-7.61, 5.5, 13.42], [-1.08, 3.17, 13.46], [-4.45, 5.43, 15.28], [-2.1, 6.13, 15.35], [0.15, 9.3, 15.43], [-2.19, 8.59, 15.5], [1.18, 6.33, 17.32], [-3.21, 2.33, 17.36], [-3.18, 11.6, 17.38], [-4.36, 5.27, 19.23], [-2.02, 8.66, 19.25], [4.51, 6.33, 19.29], [1.14, 8.59, 21.11], [-1.03, 2.97, 21.19], [-5.43, 6.13, 21.26], [-3.26, 11.75, 21.33], [0.11, 9.49, 23.15], [-4.28, 5.5, 23.2], [-2.11, 8.44, 23.22], [1.2, 8.28, 25.01], [-7.55, 5.57, 25.44], [-1.18, 3.13, 25.07], [-4.26, 5.04, 26.83], [-1.98, 5.98, 27.11], [0.24, 8.96, 27.19], [-2.16, 8.45, 27.23], [1.05, 5.94, 29.5], [1.25, 8.36, 29.23], [-3.43, 11.63, 29.17], [-2.08, 9.49, 53.02], [-7.26, 6.88, 51.62], [-5.1, 9.9, 51.26], [-5.41, 4.82, 51.55], [-4.08, 6.67, 49.82], [-1.8, 9.88, 49.34], [-5.28, 9.67, 47.68], [-7.53, 6.5, 47.68], [-3.08, 8.09, 47.68], [-1.95, 9.67, 45.75], [-4.21, 6.5, 45.75], [-7.53, 6.5, 43.82], [-5.28, 9.67, 43.82], [-5.33, 4.92, 43.82], [-4.21, 6.5, 41.89], [-1.95, 9.67, 41.89], [-5.28, 9.67, 39.96], [-7.53, 6.5, 39.96], [-3.08, 8.09, 39.96], [-1.95, 9.67, 38.03], [-4.21, 6.5, 38.03], [-7.53, 6.5, 36.1], [-5.28, 9.67, 36.1], [-5.33, 4.92, 36.1], [-4.07, 6.75, 34.48], [-1.89, 9.94, 33.94], [-4.94, 9.86, 31.65], [-7.3, 6.82, 32.73], [-3.18, 8.01, 32.36], [-4.18, 6.06, 30.88], [2.32, 6.33, 53.02], [-2.86, 3.72, 51.62], [-0.7, 6.74, 51.26], [-1.01, 1.65, 51.55], [0.32, 3.51, 49.82], [2.6, 6.72, 49.34], [-0.88, 6.5, 47.68], [-3.13, 3.34, 47.68], [1.32, 4.92, 47.68], [2.45, 6.5, 45.75], [0.19, 3.34, 45.75], [-3.13, 3.34, 43.82], [-0.88, 6.5, 43.82], [-0.94, 1.76, 43.82], [0.19, 3.34, 41.89], [2.45, 6.5, 41.89], [-0.88, 6.5, 39.96], [-3.13, 3.34, 39.96], [1.32, 4.92, 39.96], [2.45, 6.5, 38.03], [0.19, 3.34, 38.03], [-3.13, 3.34, 36.1], [-0.88, 6.5, 36.1], [-0.94, 1.76, 36.1], [0.25, 3.41, 34.38], [2.64, 6.65, 33.96], [-0.76, 7.2, 32.03], [-2.77, 3.46, 32.69], [1.58, 5.19, 30.99], [0.05, 2.5, 30.46]], "largest_force_eV_per_A": 0.025}, "notes_on_the_results": {"warnings": ["Rb₃AuO's bare levels, and so the dipole, are those of its partly filled plane, and may be far from a real surface's. So may the line-up, where the crystals hardly bond.", "In r²SCAN's narrower gaps the two crystals' bands overlap, so charge that passes between them may make the offsets too small.", "The joined cell has rearranged, moving an atom of Ga in Ga₂Se₃ by 1.5 Å and an atom of O in Rb₃AuO by 1.3 Å, and another search could end elsewhere."]}, "run_times": ["structure search with the learned potential PET-MAD and D3 (140 atoms): 228 s on 16 vCPUs (AMD EPYC).", "r²SCAN+rVV10 potentials and edges of a bulk crystal in our DFT code, 2 runs (5 to 10 atoms): 10 to 39 s each on 16 vCPUs (AMD EPYC, Intel Xeon).", "HSE06 band edges of a bulk crystal in our DFT code, 2 runs (5 to 10 atoms): 9 to 19 s each on 16 vCPUs (AMD EPYC).", "r²SCAN+rVV10 relaxation of a slab in our DFT code, 3 runs (60 to 140 atoms): 111 to 410 s each on 16 vCPUs (Intel Xeon).", "r²SCAN+rVV10 single point of a slab in our DFT code, 3 runs (60 to 140 atoms): 56 to 662 s each on 16 vCPUs (Intel Xeon)."]}